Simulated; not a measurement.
{"material": "Pnma IrSi(011) on Fd-3m Si(100)", "family": "metals on semiconductors and insulators", "design": {"substrate": "Si", "film": "IrSi", "fit": 1}, "method": "One abrupt interface between two stoichiometric slabs in vacuum, at 0 K, with the film strained to the substrate. Indices are on the axes of each space group's standard setting. Each crystal was relaxed beforehand in r²SCAN+rVV10 in VASP. The learned potential PET-MAD ranked its faces and endings, and with D3 chose the arrangement, and but for magnetic metals and some other magnets set the film's thinning and inner displacements and each slab's far face, which DFT holds as they are. r²SCAN+rVV10 in our DFT code (PAW, 480 eV, dipole correction) relaxed up to 6 Å on each side of the interface, and the same atoms of each slab alone, for up to three pairs of endings. The values are those of the pair with the highest work of separation less the cost of its two cuts, which is the potential's less what the bare slabs gain in DFT. Band edges are those of the unstrained bulk crystals in HSE06, plus any spin–orbit shift from r²SCAN in VASP, lined up by the atoms' potentials in each slab's middle, and followed to the interface along any field there.", "check_against_measurements": {"summary": "The barriers were compared with published measurements on 249 pairs, whatever face was measured and with a pair's two barriers related by its measured gap, and were 0.45 eV off for electrons and 0.53 for holes (root mean square), with the largest misses on wide gaps. Their differences between two substrates under one metal beat predicting none, though for electrons only narrowly without the gaps of over 5 eV, but those between two metals on one substrate didn't: they were 0.44 eV off against 0.38, though 70% of those measured at 0.2 eV or more had the right sign. The works were compared with those of 62 pairs, mostly from liquid drops on ceramics or glass and then raised by 28% (the median by which the solid metals' calculated surface energies exceed their liquids' measured surface tensions), and were 0.76 J/m² too high on average, most of all on nitrides, SiC and diamond, and their differences were worse than predicting none (1.04 against 0.54 J/m²). The dipole is unchecked. Where two metals' barriers were calculated to differ by 0.65 eV or more, the measured difference was typically a third of that, so a ranking of metals is the calculation's, and may not hold in real contacts. The 25 electron barriers that were calculated at 0.6 eV or less, with 1.5 eV or more for holes, were 0.5 eV too low on average. About a fifth of the library was added after this comparison: most of its magnets, ordered alloys and semimetals, every crystal of over 24 atoms, and those with Pr, Nd or a noble gas. Eleven electron barriers with those metals, seven of them Cr's, were then 0.77 eV off, or 0.43 without Cr on BN, which was 2.2 eV too low. Three more were stopped unfinished.", "properties": {"electron barrier": {"bar": "missed, with an error in a change of substrate of 0.63 eV, against a bar of 0.40 and 1.31 for predicting no change", "least_change_taken_as_resolved": "0.65 eV"}, "hole barrier": {"bar": "missed, with an error in a change of substrate of 0.80 eV, against a bar of 0.40 and 1.71 for predicting no change", "least_change_taken_as_resolved": "0.8 eV"}}, "failed": {"a barrier's change between two metals on one substrate": "an error of 0.44 eV, against a bar of 0.40 and 0.38 for predicting no change", "work of separation": "an error in a change of 1.04 J/m², against a bar of 0.45 and 0.54 for predicting no change"}}, "known_limit": "Against measurements of liquid metals on crystals with a gap, this method's works of separation did worse than predicting no change. They are those of ideal, clean faces, and can be many times the measured ones, above all on diamond, SiC and nitrides. Our DFT code often warns that a k-mesh, which is shifted off Γ, lacks the crystal's symmetry. For 107 bulk crystals with that warning, the HSE06 gaps were within 0.1 eV of VASP's. Its effect on the slabs is untested.", "warnings": ["Nothing tests how far the two crystals would react in time, or whether this interface could be grown. Other faces, endings or oxygen contents can give very different values."], "caution": "Some of these results are doubtful; see the notes after them.", "substrate": {"formula": "Si", "space_group": "Fd-3m", "lattice_lengths_A": [5.431, 5.431, 5.431], "face": "(100)", "cells_in_the_ending": 1, "outer_planes_before_relaxing": "Si, Si at 1.4 Å, Si at 2.7 Å", "hse06_gap_eV": 1.12, "r2scan_rvv10_gap_without_spin_orbit_coupling_eV": 0.72, "spin_orbit_coupling_included": false, "bare_ionisation_energy_eV": 5.29, "bare_electron_affinity_eV": 4.17}, "film": {"formula": "IrSi", "space_group": "Pnma", "lattice_lengths_A": [5.529, 3.248, 6.244], "face": "(011)", "cells_in_the_ending": 1, "outer_planes_before_relaxing": "Si₂, Ir₄ at 0.9 Å, Si₂ at 1.8 Å, Si₂ at 2.9 Å", "on_the_relaxed_bare_face": "each element's outermost atom lies at a depth of 0.0 Å for Si and 0.5 Å for Ir", "note": "The lattice lengths are the unstrained crystal's, and the bare levels the strained film's.", "bare_work_function_eV": 4.9}, "fit": "3 cells of IrSi(011) on 8 of Si(100), with [100] along [001], in 118.0 Å² and 248 atoms; the film is strained by +2.9% and −1.8% in the plane and +0.4% along its normal", "values": {"electron_barrier_eV": 0.72, "hole_barrier_eV": 0.39, "work_of_separation_J_per_m2": 2.53, "shortest_distance_across_A": 2.31, "interface_dipole_eV": 0.01}, "standard_errors": {}, "definitions": {"electron_barrier_eV": "The substrate's conduction edge less the Fermi level.", "hole_barrier_eV": "The Fermi level less the substrate's valence edge.", "work_of_separation_J_per_m2": "The energy to part the interface into two relaxed slabs, with the film still strained.", "shortest_distance_across_A": "The shortest distance between an atom of the substrate and one of the film.", "interface_dipole_eV": "How far joining raises the film's levels against the substrate's, from where a common vacuum level puts them."}, "search": ["the learned potential PET-MAD, with D3's dispersion, relaxed 32 placings, and has a work of separation of 2.61 J/m² for this one", "Si ends, before relaxing and in one cell of its face, in Si, Si at 1.4 Å, Si at 2.7 Å", "IrSi ends, before relaxing and in one cell of its face, in Si₂, Ir₄ at 0.9 Å, Si₂ at 1.8 Å, Si₂ at 2.9 Å", "the far face of Si, away from the interface, is capped with hydrogen, which the count of atoms includes"], "other_endings": [], "bonding": "shortest distance across 2.31 Å (Si–Si, the film's atom first); contacts within 1.17 times their covalent radii and 0.7 Å of both atoms' shortest: Si–Si 6.8 per nm² at 2.31–2.59 Å, Ir–Si 8.5 per nm² at 2.37–2.91 Å", "structure": {"cell_A": [[3.84, 3.84, 0.0], [-15.361, 15.361, 0.0], [0.0, 0.0, 48.0]], "symbols": "Si Si Si Si Si Si Si Si Si Si Si Si Si Si Si Si Si H H Si Si Si Si Si Si Si Si Si Si Si Si Si Si Si Si Si H H Si Si Si Si Si Si Si Si Si Si Si Si Si Si Si Si Si H H Si Si Si Si Si Si Si Si Si Si Si Si Si Si Si Si Si H H Si Si Si Si Si Si Si Si Si Si Si Si Si Si Si Si Si H H Si Si Si Si Si Si Si Si Si Si Si Si Si Si Si Si Si H H Si Si Si Si Si Si Si Si Si Si Si Si Si Si Si Si Si H H Si Si Si Si Si Si Si Si Si Si Si Si Si Si Si Si Si H H Si Si Ir Ir Ir Ir Si Si Si Si Ir Ir Ir Ir Si Si Si Si Ir Ir Ir Ir Si Si Si Si Ir Ir Ir Ir Si Si Si Si Ir Ir Ir Ir Si Si Si Si Ir Ir Ir Ir Si Si Si Si Ir Ir Ir Ir Si Si Si Si Ir Ir Ir Ir Si Si Si Si Ir Ir Ir Ir Si Si Si Si Ir Ir Ir Ir Si Si Si Si Ir Ir Ir Ir Si Si Si Si Ir Ir Ir Ir Si Si", "substrate_atoms": 152, "positions_from_the_learned_potential_A": [[-9.6, 13.74, 8.11], [-11.52, 13.42, 9.4], [-7.68, 15.34, 10.76], [-9.6, 11.52, 12.12], [-9.6, 13.44, 13.47], [-11.52, 13.44, 14.83], [-11.52, 11.52, 16.19], [-9.6, 11.52, 17.54], [-9.6, 13.44, 18.9], [-11.52, 13.44, 20.26], [-11.52, 11.52, 21.62], [-9.6, 11.52, 22.97], [-9.6, 13.44, 24.33], [-11.5, 13.44, 25.69], [-11.47, 11.57, 27.13], [-9.58, 11.57, 28.57], [-8.88, 13.55, 29.79], [-9.61, 15.21, 7.89], [-9.6, 13.18, 6.74], [-13.44, 13.74, 8.11], [-11.52, 17.26, 9.4], [-11.52, 15.34, 10.76], [-9.6, 15.36, 12.12], [-9.6, 17.28, 13.47], [-11.52, 17.28, 14.83], [-11.52, 15.36, 16.19], [-9.6, 15.36, 17.54], [-9.6, 17.28, 18.9], [-11.52, 17.28, 20.26], [-11.52, 15.36, 21.62], [-9.6, 15.36, 22.97], [-9.6, 17.28, 24.33], [-11.52, 17.26, 25.69], [-11.47, 15.34, 27.07], [-9.55, 15.43, 28.5], [-13.48, 13.58, 29.79], [-13.45, 15.21, 7.89], [-9.6, 17.02, 6.74], [-5.76, 9.9, 8.11], [-7.68, 9.58, 9.4], [-3.84, 11.5, 10.76], [-5.76, 7.68, 12.12], [-5.76, 9.6, 13.47], [-7.68, 9.6, 14.83], [-3.84, 11.52, 16.19], [-5.76, 7.68, 17.54], [-5.76, 9.6, 18.9], [-7.68, 9.6, 20.26], [-7.68, 7.68, 21.62], [-5.76, 7.68, 22.97], [-5.76, 9.6, 24.33], [-7.7, 9.63, 25.64], [-7.7, 7.76, 26.98], [-5.73, 7.67, 28.2], [-5.05, 9.37, 29.63], [-5.77, 11.37, 7.89], [-5.76, 9.34, 6.74], [-9.6, 9.9, 8.11], [-7.68, 13.42, 9.4], [-7.68, 11.5, 10.76], [-5.76, 11.52, 12.12], [-5.76, 13.44, 13.47], [-7.68, 13.44, 14.83], [-7.68, 11.52, 16.19], [-5.76, 11.52, 17.54], [-5.76, 13.44, 18.9], [-7.68, 13.44, 20.26], [-7.68, 11.52, 21.62], [-5.76, 11.52, 22.97], [-5.76, 13.44, 24.33], [-7.67, 13.42, 25.79], [-7.68, 11.41, 27.15], [-5.69, 11.34, 28.42], [-6.56, 12.77, 30.02], [-9.61, 11.37, 7.89], [-5.76, 13.18, 6.74], [-1.92, 6.06, 8.11], [-3.84, 5.74, 9.4], [0.0, 7.66, 10.76], [-1.92, 3.84, 12.12], [-1.92, 5.76, 13.47], [-3.84, 5.76, 14.83], [-3.84, 3.84, 16.19], [-1.92, 3.84, 17.54], [-1.92, 5.76, 18.9], [-3.84, 5.76, 20.26], [-3.84, 3.84, 21.62], [-1.92, 3.84, 22.97], [-1.92, 5.76, 24.33], [-3.83, 5.73, 25.61], [-3.84, 3.93, 27.09], [-1.93, 3.88, 28.5], [-1.23, 5.99, 29.72], [-1.93, 7.53, 7.89], [-1.92, 5.5, 6.74], [-5.76, 6.06, 8.11], [-3.84, 9.58, 9.4], [-3.84, 7.66, 10.76], [-1.92, 7.68, 12.12], [-5.76, 5.76, 13.47], [-3.84, 9.6, 14.83], [-3.84, 7.68, 16.19], [-1.92, 7.68, 17.54], [-5.76, 5.76, 18.9], [-3.84, 9.6, 20.26], [-3.84, 7.68, 21.62], [-1.92, 7.68, 22.97], [-5.76, 5.76, 24.33], [-3.84, 9.62, 25.69], [-3.81, 7.61, 26.92], [-1.98, 7.74, 28.37], [-2.48, 9.73, 29.54], [-5.77, 7.53, 7.89], [-1.92, 9.34, 6.74], [1.92, 2.22, 8.11], [-0.0, 1.9, 9.4], [-11.52, 19.18, 10.76], [-13.44, 15.36, 12.12], [1.92, 1.92, 13.47], [0.0, 1.92, 14.83], [0.0, 0.0, 16.19], [-13.44, 15.36, 17.54], [-13.44, 17.28, 18.9], [0.0, 1.92, 20.26], [3.84, 3.84, 21.62], [-13.44, 15.36, 22.97], [1.92, 1.92, 24.33], [-0.02, 1.9, 25.66], [3.78, 3.84, 27.02], [-13.47, 15.39, 28.3], [-13.46, 17.24, 29.73], [1.91, 3.69, 7.89], [-13.44, 17.02, 6.74], [-1.92, 2.22, 8.11], [-0.0, 5.74, 9.4], [0.0, 3.82, 10.76], [1.92, 3.84, 12.12], [1.92, 5.76, 13.47], [0.0, 5.76, 14.83], [0.0, 3.84, 16.19], [1.92, 3.84, 17.54], [-1.92, 1.92, 18.9], [0.0, 5.76, 20.26], [0.0, 3.84, 21.62], [1.92, 3.84, 22.97], [1.92, 5.76, 24.33], [-0.01, 5.78, 25.75], [-0.05, 3.78, 27.06], [1.85, 3.82, 28.4], [1.19, 5.71, 29.67], [-1.93, 3.69, 7.89], [1.92, 5.5, 6.74], [-5.63, 11.91, 41.26], [-3.61, 8.81, 41.26], [-7.29, 7.31, 40.66], [-2.85, 6.62, 40.66], [-1.34, 8.91, 40.46], [-5.74, 9.64, 40.46], [-8.04, 9.48, 39.77], [-5.03, 7.38, 39.76], [-4.55, 10.73, 38.63], [-2.44, 7.72, 38.62], [-2.38, 10.01, 37.83], [-6.84, 10.67, 37.83], [-9.07, 9.07, 37.61], [-4.61, 8.4, 37.6], [-6.93, 8.3, 36.81], [-3.85, 6.26, 36.8], [-3.37, 9.61, 35.7], [-6.43, 11.67, 35.72], [-1.23, 8.85, 34.91], [-5.68, 9.51, 34.93], [-4.08, 11.74, 34.63], [-3.45, 7.24, 34.6], [-5.75, 7.2, 33.86], [-7.85, 10.21, 33.97], [-2.3, 8.52, 32.76], [-5.36, 10.6, 32.8], [-5.29, 12.93, 32.04], [-4.63, 8.39, 31.96], [-3.11, 10.67, 31.81], [-7.57, 11.39, 31.89], [-4.63, 6.05, 31.16], [-6.84, 9.2, 31.18], [-0.51, 6.79, 41.26], [1.51, 3.69, 41.26], [-2.17, 2.19, 40.66], [-13.09, 16.86, 40.66], [3.78, 3.79, 40.46], [-0.62, 4.52, 40.46], [-2.92, 4.36, 39.77], [0.09, 2.26, 39.76], [0.57, 5.61, 38.63], [-12.68, 17.96, 38.62], [2.74, 4.89, 37.83], [-1.72, 5.55, 37.83], [-3.95, 3.95, 37.61], [0.51, 3.28, 37.6], [-1.81, 3.18, 36.81], [-14.09, 16.5, 36.8], [1.77, 4.46, 35.72], [-1.32, 6.56, 35.72], [-11.41, 19.08, 34.89], [-0.57, 4.39, 34.96], [1.07, 6.57, 34.66], [1.71, 2.13, 34.66], [-0.57, 2.08, 33.94], [-2.74, 5.04, 33.94], [2.8, 3.4, 32.8], [-0.23, 5.43, 32.83], [-3.88, 3.95, 32.11], [0.47, 3.21, 32.04], [1.99, 5.55, 31.9], [-2.32, 6.25, 31.85], [0.32, 0.93, 31.14], [-1.66, 3.96, 31.13], [-10.76, 17.03, 41.26], [-8.74, 13.93, 41.26], [-12.41, 12.43, 40.66], [-7.97, 11.74, 40.66], [-6.46, 14.03, 40.46], [-10.86, 14.76, 40.46], [-13.17, 14.6, 39.77], [-10.15, 12.5, 39.76], [-9.67, 15.85, 38.63], [-7.56, 12.84, 38.62], [-7.5, 15.13, 37.83], [-11.96, 15.79, 37.83], [-14.19, 14.19, 37.61], [-9.74, 13.52, 37.6], [-12.05, 13.42, 36.81], [-8.97, 11.38, 36.8], [-8.49, 14.73, 35.72], [-11.54, 16.78, 35.72], [-6.33, 13.97, 34.93], [-10.78, 14.6, 34.91], [-9.22, 16.87, 34.67], [-8.58, 12.39, 34.66], [-10.89, 12.3, 33.94], [-12.95, 15.31, 33.93], [-7.43, 13.7, 32.84], [-10.45, 15.74, 32.81], [-14.18, 14.19, 31.99], [-9.7, 13.56, 32.0], [-11.95, 11.99, 31.87], [-12.62, 16.5, 31.88], [-9.83, 11.25, 30.99], [-11.77, 14.37, 31.14]], "relaxed_positions_A": [[-9.6, 13.74, 8.11], [-11.52, 13.42, 9.4], [-7.68, 15.34, 10.76], [-9.6, 11.52, 12.12], [-9.6, 13.44, 13.47], [-11.52, 13.44, 14.83], [-11.52, 11.52, 16.19], [-9.6, 11.52, 17.54], [-9.6, 13.44, 18.9], [-11.52, 13.44, 20.26], [-11.52, 11.52, 21.62], [-9.6, 11.52, 22.97], [-9.6, 13.44, 24.33], [-11.5, 13.44, 25.69], [-11.49, 11.58, 27.14], [-9.58, 11.64, 28.55], [-8.89, 13.6, 29.78], [-9.61, 15.21, 7.89], [-9.6, 13.18, 6.74], [-13.44, 13.74, 8.11], [-11.52, 17.26, 9.4], [-11.52, 15.34, 10.76], [-9.6, 15.36, 12.12], [-9.6, 17.28, 13.47], [-11.52, 17.28, 14.83], [-11.52, 15.36, 16.19], [-9.6, 15.36, 17.54], [-9.6, 17.28, 18.9], [-11.52, 17.28, 20.26], [-11.52, 15.36, 21.62], [-9.6, 15.36, 22.97], [-9.6, 17.28, 24.33], [-11.52, 17.26, 25.69], [-11.48, 15.35, 27.06], [-9.58, 15.46, 28.5], [-13.51, 13.6, 29.79], [-13.45, 15.21, 7.89], [-9.6, 17.02, 6.74], [-5.76, 9.9, 8.11], [-7.68, 9.58, 9.4], [-3.84, 11.5, 10.76], [-5.76, 7.68, 12.12], [-5.76, 9.6, 13.47], [-7.68, 9.6, 14.83], [-3.84, 11.52, 16.19], [-5.76, 7.68, 17.54], [-5.76, 9.6, 18.9], [-7.68, 9.6, 20.26], [-7.68, 7.68, 21.62], [-5.76, 7.68, 22.97], [-5.76, 9.6, 24.33], [-7.7, 9.64, 25.64], [-7.69, 7.77, 27.0], [-5.72, 7.69, 28.23], [-5.02, 9.39, 29.67], [-5.77, 11.37, 7.89], [-5.76, 9.34, 6.74], [-9.6, 9.9, 8.11], [-7.68, 13.42, 9.4], [-7.68, 11.5, 10.76], [-5.76, 11.52, 12.12], [-5.76, 13.44, 13.47], [-7.68, 13.44, 14.83], [-7.68, 11.52, 16.19], [-5.76, 11.52, 17.54], [-5.76, 13.44, 18.9], [-7.68, 13.44, 20.26], [-7.68, 11.52, 21.62], [-5.76, 11.52, 22.97], [-5.76, 13.44, 24.33], [-7.67, 13.43, 25.79], [-7.67, 11.42, 27.15], [-5.68, 11.36, 28.45], [-6.62, 12.73, 30.07], [-9.61, 11.37, 7.89], [-5.76, 13.18, 6.74], [-1.92, 6.06, 8.11], [-3.84, 5.74, 9.4], [0.0, 7.66, 10.76], [-1.92, 3.84, 12.12], [-1.92, 5.76, 13.47], [-3.84, 5.76, 14.83], [-3.84, 3.84, 16.19], [-1.92, 3.84, 17.54], [-1.92, 5.76, 18.9], [-3.84, 5.76, 20.26], [-3.84, 3.84, 21.62], [-1.92, 3.84, 22.97], [-1.92, 5.76, 24.33], [-3.83, 5.73, 25.62], [-3.84, 3.94, 27.11], [-1.92, 3.9, 28.51], [-1.21, 6.04, 29.76], [-1.93, 7.53, 7.89], [-1.92, 5.5, 6.74], [-5.76, 6.06, 8.11], [-3.84, 9.58, 9.4], [-3.84, 7.66, 10.76], [-1.92, 7.68, 12.12], [-5.76, 5.76, 13.47], [-3.84, 9.6, 14.83], [-3.84, 7.68, 16.19], [-1.92, 7.68, 17.54], [-5.76, 5.76, 18.9], [-3.84, 9.6, 20.26], [-3.84, 7.68, 21.62], [-1.92, 7.68, 22.97], [-5.76, 5.76, 24.33], [-3.84, 9.62, 25.7], [-3.81, 7.61, 26.93], [-1.99, 7.76, 28.37], [-2.46, 9.74, 29.56], [-5.77, 7.53, 7.89], [-1.92, 9.34, 6.74], [1.92, 2.22, 8.11], [-0.0, 1.9, 9.4], [-11.52, 19.18, 10.76], [-13.44, 15.36, 12.12], [1.92, 1.92, 13.47], [0.0, 1.92, 14.83], [0.0, 0.0, 16.19], [-13.44, 15.36, 17.54], [-13.44, 17.28, 18.9], [0.0, 1.92, 20.26], [3.84, 3.84, 21.62], [-13.44, 15.36, 22.97], [1.92, 1.92, 24.33], [-0.02, 1.92, 25.66], [3.8, 3.85, 27.0], [-13.48, 15.4, 28.3], [-13.44, 17.25, 29.74], [1.91, 3.69, 7.89], [-13.44, 17.02, 6.74], [-1.92, 2.22, 8.11], [-0.0, 5.74, 9.4], [0.0, 3.82, 10.76], [1.92, 3.84, 12.12], [1.92, 5.76, 13.47], [0.0, 5.76, 14.83], [0.0, 3.84, 16.19], [1.92, 3.84, 17.54], [-1.92, 1.92, 18.9], [0.0, 5.76, 20.26], [0.0, 3.84, 21.62], [1.92, 3.84, 22.97], [1.92, 5.76, 24.33], [-0.0, 5.78, 25.76], [-0.03, 3.79, 27.08], [1.91, 3.84, 28.41], [1.2, 5.71, 29.66], [-1.93, 3.69, 7.89], [1.92, 5.5, 6.74], [-5.55, 11.81, 41.19], [-3.53, 8.71, 41.19], [-7.2, 7.2, 40.58], [-2.76, 6.52, 40.58], [-1.25, 8.81, 40.39], [-5.65, 9.54, 40.39], [-7.96, 9.38, 39.69], [-4.94, 7.28, 39.69], [-4.46, 10.63, 38.55], [-2.35, 7.62, 38.55], [-2.29, 9.91, 37.75], [-6.76, 10.57, 37.76], [-8.98, 8.97, 37.54], [-4.53, 8.3, 37.53], [-6.85, 8.2, 36.73], [-3.76, 6.16, 36.73], [-3.36, 9.59, 35.66], [-6.41, 11.63, 35.67], [-1.18, 8.84, 34.89], [-5.66, 9.44, 34.86], [-4.09, 11.7, 34.59], [-3.41, 7.24, 34.56], [-5.74, 7.14, 33.87], [-7.83, 10.18, 33.96], [-2.28, 8.54, 32.72], [-5.42, 10.6, 32.75], [-5.31, 12.94, 32.09], [-4.66, 8.39, 32.02], [-3.15, 10.67, 31.85], [-7.61, 11.41, 31.9], [-4.6, 6.08, 31.15], [-6.89, 9.18, 31.15], [-0.43, 6.69, 41.19], [1.59, 3.59, 41.19], [-2.08, 2.08, 40.58], [-13.0, 16.76, 40.58], [3.87, 3.69, 40.39], [-0.53, 4.42, 40.39], [-2.84, 4.26, 39.69], [0.18, 2.16, 39.69], [0.66, 5.51, 38.55], [-12.59, 17.86, 38.55], [2.83, 4.79, 37.75], [-1.63, 5.45, 37.76], [-3.86, 3.85, 37.54], [0.59, 3.18, 37.53], [-1.72, 3.08, 36.73], [-14.0, 16.4, 36.73], [1.79, 4.45, 35.66], [-1.32, 6.55, 35.68], [-11.38, 19.07, 34.84], [-0.58, 4.36, 34.98], [1.04, 6.55, 34.64], [1.71, 2.15, 34.61], [-0.56, 2.1, 33.89], [-2.72, 5.02, 33.92], [2.77, 3.41, 32.76], [-0.24, 5.36, 32.82], [-3.88, 3.94, 32.06], [0.47, 3.18, 31.9], [1.94, 5.54, 31.91], [-2.31, 6.26, 31.9], [0.3, 0.91, 31.13], [-1.68, 3.96, 31.09], [-10.67, 16.93, 41.19], [-8.65, 13.83, 41.19], [-12.32, 12.33, 40.58], [-7.88, 11.64, 40.58], [-6.37, 13.93, 40.39], [-10.77, 14.66, 40.39], [-13.08, 14.5, 39.69], [-10.06, 12.4, 39.69], [-9.58, 15.75, 38.55], [-7.47, 12.74, 38.55], [-7.41, 15.03, 37.75], [-11.88, 15.69, 37.76], [-14.1, 14.09, 37.54], [-9.65, 13.42, 37.53], [-11.97, 13.32, 36.73], [-8.88, 11.28, 36.73], [-8.48, 14.71, 35.67], [-11.52, 16.76, 35.68], [-6.29, 13.94, 34.88], [-10.78, 14.57, 34.88], [-9.21, 16.84, 34.64], [-8.57, 12.38, 34.63], [-10.88, 12.28, 33.9], [-12.92, 15.28, 33.93], [-7.47, 13.72, 32.82], [-10.47, 15.73, 32.77], [-14.19, 14.22, 32.04], [-9.72, 13.55, 32.0], [-11.98, 12.0, 31.86], [-12.64, 16.53, 31.89], [-9.86, 11.24, 30.94], [-11.78, 14.37, 31.11]], "largest_force_eV_per_A": 0.038}, "notes_on_the_results": {"warnings": ["Alone, the slab of Si has states deep in its gap, as a face that isn't fully reconstructed does. Its bare levels, the dipole and the work may therefore be far from a real surface's, and so may the line-up where the crystals hardly bond."]}, "run_times": ["structure search with the learned potential PET-MAD and D3 (248 atoms): 744 s on 16 vCPUs (AMD EPYC).", "r²SCAN+rVV10 potentials and edges of a bulk crystal in our DFT code (2 atoms): 5 s on 16 vCPUs (Intel Xeon).", "HSE06 band edges of a bulk crystal in our DFT code (2 atoms): 6 s on 16 vCPUs (Intel Xeon).", "r²SCAN+rVV10 relaxation of a slab in our DFT code, 3 runs (96 to 248 atoms): 198 to 1,435 s each on 16 vCPUs (Intel Xeon).", "r²SCAN+rVV10 single point of a slab in our DFT code (248 atoms): 227 s on 60 vCPUs (AMD EPYC).", "r²SCAN+rVV10 single point of a slab in our DFT code, 2 runs (96 to 152 atoms): 114 to 326 s each on 16 vCPUs (Intel Xeon)."]}